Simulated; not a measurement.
{"property": "how strain changes a point defect's energies", "host": "diamond", "formula": "C", "defect": "an interstitial H paired with an interstitial H", "symbol": "H_i–H_i", "method": "Plane-wave PAW DFT, in a supercell of 256 sites with one k-point away from Γ, Gaussian smearing of 0.01 eV and no symmetry, at 0 K and without vibrations, dispersion or spin–orbit coupling. Each charge starts from its own lowest site, structure and spin, which a search of many sites, rebonded shapes and random moves had found in r²SCAN and HSE06, without strain and with an older build. HSE06 relaxed the atoms to 0.005 eV/Å without strain, and to 0.01 at each strain of the series. DD-r²SCAN and r²SCAN each moved the atoms again, without strain. Each method has its own lattice and elastic constants, and its cutoff's middle is 510 eV in HSE06, 570 eV in DD-r²SCAN and 570 eV in r²SCAN. DD-r²SCAN is a dielectric-dependent global hybrid on r²SCAN, whose 17.3% of exact exchange is the inverse of r²SCAN's optical permittivity. G₀W₀ gives only the slope of the host's gap, on r²SCAN's orbitals and lattice and among 6×6×6 k-points. Each relaxed cell was searched for lower electronic states. A strained one starts from the unstrained structure and magnetic order, so another form may come lower under strain. Dipoles come from the stress less the perfect supercell's, averaged over the defect's own symmetry.", "known_error": "Against measurements, and as a share of their mean size, HSE06 missed the volumes of 12 dopants in Si, Ge, GaAs and diamond by 20% on average, the pressure shifts of 16 levels in Si, Ge, GaAs and InP by 19%, and the traceless dipoles of 6 defects in Si and diamond by 26%, with every clear sign right. Most of those levels' shifts are largely the band's own. No other host was checked, and so no oxide or nitride.", "definitions": "Strain and stress are positive in tension. The conventional cell's a lies along x and its b in the plane of x and y, and tensors are listed as xx, yy, zz, yz, xz and xy. The elastic dipole is minus the formation energy's slope in the strain, with the atoms' chemical potentials fixed. The relaxation volume is that energy's slope in the pressure, where 1 Å³ is 6.24 meV/GPa. It's the crystal's change of volume at a fixed number of sites. An atom's listed neighbours are only its nearest, and may leave out bonds that are over about a tenth longer. Under biaxial strain the crystal is a film on the named plane with a free face, and under uniaxial stress a bar along the named direction with free sides, both by linear elasticity. Slopes are for the printed orientation under each equivalent plane or direction. The series takes at each sign the one that lowers the energy most, as if the defect could turn.", "notes": ["In HSE06's lowest form at the charge 0, the H that has 1 C at 1.01 Å also has 1 C at 1.35 Å, at the bond's other end."], "host_crystal": {"space_group": "Fd-3m", "a_b_c_Å": {"HSE06": [3.546, 3.546, 3.546], "DD-r²SCAN": [3.546, 3.546, 3.546], "r²SCAN": [3.56, 3.56, 3.56]}, "volume_per_atom_Å3": {"HSE06": 5.57, "DD-r²SCAN": 5.57, "r²SCAN": 5.64}, "bulk_modulus_GPa": {"HSE06": 470, "DD-r²SCAN": 471, "r²SCAN": 451}, "elastic_constants_in_HSE06_GPa": {"C11": 1138, "C12": 137, "C44": 609}, "band_gap_eV": {"HSE06": 5.33, "DD-r²SCAN": 5.62, "r²SCAN": 4.36}, "gap_under_pressure_meV_per_GPa": {"HSE06": 5.3, "DD-r²SCAN": 5.5, "r²SCAN": 5.2, "G₀W₀": 6.2}}, "states": [{"charge": 0, "net_spin_μB": 0, "structure_in_HSE06": {"point_group_within_0.04_Å": "3m", "in_words": "One H lies between the sites, with 1 C at 1.01 Å. A second has the same distances. The host's other largest moves are C by 0.55 Å.", "nearest_atoms_Å": ["H 0.68 0.68 0.68", "H -0.68 -0.68 -0.68", "C 0.10 0.10 0.10", "C -1.27 -1.27 -1.27"]}, "Bader_charges_and_volumes_in_HSE06": "H +0.06 e and 1.9 Å³; H +0.01 e and 1.4 Å³", "elastic_dipole_eV": {"HSE06": [22.1, 22.1, 22.1, 8.8, 8.8, 8.8], "DD-r²SCAN": [22.3, 22.3, 22.3, 9.0, 9.0, 9.0], "r²SCAN": [21.8, 21.8, 21.8, 8.7, 8.7, 8.7]}, "relaxation_volume_Å3": {"HSE06": 7.5, "DD-r²SCAN": 7.6, "r²SCAN": 7.7}, "slopes_of_the_formation_energy": {"meV_per_%_of_biaxial_strain": {"(0 0 1), (0 1 0), (1 0 0)": {"HSE06": -389, "DD-r²SCAN": -397, "r²SCAN": -390}}, "meV_per_%_of_strain_under_uniaxial_stress": {"[1 1 0], [0 1 1], [1 0 1]": {"HSE06": -282, "DD-r²SCAN": -287, "r²SCAN": -280}, "[1 -1 0], [1 0 -1], [0 1 -1]": {"HSE06": -103, "DD-r²SCAN": -106, "r²SCAN": -104}}}}], "agreement_of_the_methods": "Each of the defect's volumes and slopes has 3 methods. Of the 4 that aren't close to zero, they agree on every sign, and their range is a median 2% of the largest size.", "series_in_HSE06": {"hydrostatic_pressure": {"volume_change_%": [-1.5, 0.0, 1.5], "pressure_GPa": [7.27, 0.0, -6.85], "band_gap_eV": [5.366, 5.328, 5.291], "charge_0": {"change_in_formation_energy_meV": [335, 0, -329], "mean_distance_from_H_to_its_1_nearest_C_Å": [1.011, 1.012, 1.015]}}, "biaxial_strain_on_(0 0 1)_unless_another_is_named": {"strain_%": [-2.0, -1.0, 0.0, 1.0, 2.0], "stress_GPa": [-26.73, -12.88, 0.0, 11.97, 23.08], "volume_change_per_unit_strain": 1.76, "band_gap_eV": [5.069, 5.2, 5.328, 4.952, 4.591], "charge_0": {"change_in_formation_energy_meV": [781, 390, 0, -389, -776], "mean_distance_from_H_to_its_1_nearest_C_Å": [1.007, 1.01, 1.012, 1.015, 1.018]}}, "uniaxial_stress_along_[1 1 0]_unless_another_is_named": {"strain_%": [-1.0, 0.0, 1.0], "stress_GPa": [-12.67, 0.0, 11.93], "volume_change_per_unit_strain": 0.87, "band_gap_eV": [5.247, 5.328, 5.13], "charge_0": {"direction": ["[1 -1 0]", null, "[1 1 0]"], "change_in_formation_energy_meV": [103, 0, -284], "mean_distance_from_H_to_its_1_nearest_C_Å": [1.012, 1.012, 1.015]}}}, "run_times": ["HSE06 relaxation and search for lower states of the perfect supercell, in the DFT code (256 atoms): 982 s on 8 vCPUs (AMD EPYC).", "HSE06 relaxation and search for lower states, in the DFT code (258 atoms): 29 s on one H200.", "HSE06 relaxations and searches for lower states under strain of the perfect supercell, in the DFT code, 4 runs (256 atoms): 34 to 77 s each on one H200.", "HSE06 relaxations and searches for lower states under strain, in the DFT code (258 atoms): 149 s on one H200.", "DD-r²SCAN relaxation and search for lower states of the perfect supercell, in the DFT code (256 atoms): 31 s on one H200.", "DD-r²SCAN relaxation and search for lower states, in the DFT code (258 atoms): 38 s on one H100.", "r²SCAN relaxation and search for lower states of the perfect supercell, in the DFT code (256 atoms): 198 s on 8 vCPUs (AMD EPYC).", "r²SCAN relaxation and search for lower states, in the DFT code (258 atoms): 91 s on 8 vCPUs (AMD EPYC)."]}